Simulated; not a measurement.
{"property": "segregation of a dopant, solute or vacancy to a planar fault", "host": "Ge", "host_structure": "diamond-cubic", "fault": "intrinsic stacking fault on (1 1 1)", "guest": "interstitial Co, at a charge of +1", "series": ["Interstitials at the intrinsic stacking fault on (1 1 1) in diamond-cubic Ge"], "definition": "A segregation energy is that of the cell with the guest at a site, less that with it at the reference, 11.9 Å from the fault's middle. A negative one means that the fault binds the guest. The cell has a uniform background of opposite charge, and no free carriers. The record is for this charge alone, which needn't be the stable one.", "method": "r²SCAN, with plane waves and PAW, in a fixed periodic cell of 192 sites, in which the faults lie 26 Å apart and the guest 13.9 Å from its images. The learned potential PET-MAD, which knows no charge, relaxed 16 starts, in the empty spheres and bonds near the fault and far from it. r²SCAN relaxed every atom from 14 starts, among them the potential's lowest forms, shaken and without symmetry. The plane waves faded out smoothly about a cutoff of 510 eV, with Gaussian smearing of 0.01 eV, and energies are taken to zero width. The k-mesh was 2×2×1, shifted off Γ. The DFT code's search for lower electronic states ran on each final structure, and included magnetic ones. HSE06 and PBEsol repeated the main sites as single points on r²SCAN's structures, at 390 and 390 eV. The structures were scaled by 1.000 for PBEsol, which brings the pure host to that functional's own volume. There is no spin–orbit coupling, and no vibration or temperature. Neighbours are listed out to 3.00 Å, or to 1.22 times the nearest one's distance if that is more.", "known_errors": "No segregation energy has been checked against a measurement. Wider or longer cells moved ten guests' energies by 0.003 eV (3%) on average, and at most by 0.019. A search with about three times the starts, and harder shakes, changed one of 32 cases drawn at random by over 0.01 eV: an interstitial H, by 0.08. None of those guests had a lone pair.", "segregation_energy_on_the_lowest_site_found_in_the_fault's_own_layers_eV": {"r2SCAN": -0.054, "HSE06": 0.162, "PBEsol": -0.312}, "agreement": "The methods disagree on the sign. They span 0.474, or 269% of their mean size.", "sites": [{"height_ang": 0.0, "segregation_energy_eV": {"r2SCAN": -0.027}, "r2SCAN": {"neighbours_ang": "2 Ge at 2.393, 2 Ge at 2.457, 2 Ge at 2.473", "bader_charge_e": 0.22, "moment_muB": 1.59, "gap_on_a_mesh_that_misses_the_band_edges_eV": 0.4}}, {"height_ang": -0.99, "segregation_energy_eV": {"r2SCAN": 0.2}, "r2SCAN": {"neighbours_ang": "3 Ge at 2.460, 2 Ge at 2.753, 1 Ge at 2.756, 3 Ge at 2.988", "bader_charge_e": 0.37, "moment_muB": 1.76, "gap_on_a_mesh_that_misses_the_band_edges_eV": 0.62}}, {"height_ang": -1.64, "segregation_energy_eV": {"r2SCAN": -0.054, "HSE06": 0.162, "PBEsol": -0.312}, "r2SCAN": {"neighbours_ang": "2 Ge at 2.316, 2 Ge at 2.490, 2 Ge at 2.497", "bader_charge_e": 0.2, "moment_muB": 1.57, "gap_on_a_mesh_that_misses_the_band_edges_eV": 0.5}}, {"height_ang": 1.65, "segregation_energy_eV": {"r2SCAN": 0.265}, "r2SCAN": {"neighbours_ang": "2 Ge at 2.439, 2 Ge at 2.446, 2 Ge at 2.619", "bader_charge_e": 0.3, "moment_muB": 1.69, "gap_on_a_mesh_that_misses_the_band_edges_eV": 0.59}}, {"height_ang": 3.31, "segregation_energy_eV": {"r2SCAN": 0.08}, "r2SCAN": {"neighbours_ang": "2 Ge at 2.397, 2 Ge at 2.457, 2 Ge at 2.475", "bader_charge_e": 0.23, "moment_muB": 1.61, "gap_on_a_mesh_that_misses_the_band_edges_eV": 0.45}}, {"height_ang": -4.53, "segregation_energy_eV": {"r2SCAN": -0.024}, "r2SCAN": {"neighbours_ang": "3 Ge at 2.519, 1 Ge at 2.524, 6 Ge at 2.862", "bader_charge_e": 0.37, "moment_muB": 1.76, "gap_on_a_mesh_that_misses_the_band_edges_eV": 0.79}}, {"height_ang": -4.93, "segregation_energy_eV": {"r2SCAN": 0.156}, "r2SCAN": {"neighbours_ang": "1 Ge at 2.398, 1 Ge at 2.406, 1 Ge at 2.462, 2 Ge at 2.470, 1 Ge at 2.478", "bader_charge_e": 0.25, "moment_muB": 1.63, "gap_on_a_mesh_that_misses_the_band_edges_eV": 0.47}}, {"height_ang": -11.49, "segregation_energy_eV": {"r2SCAN": 0.181}, "r2SCAN": {"neighbours_ang": "2 Ge at 2.412, 2 Ge at 2.436, 2 Ge at 2.494", "bader_charge_e": 0.25, "moment_muB": 1.63, "gap_on_a_mesh_that_misses_the_band_edges_eV": 0.45}}, {"height_ang": -11.9, "role": "the reference", "stands_at_eV": 0.0, "r2SCAN": {"neighbours_ang": "4 Ge at 2.521, 3 Ge at 2.857, 3 Ge at 2.864", "bader_charge_e": 0.37, "moment_muB": 1.75, "gap_on_a_mesh_that_misses_the_band_edges_eV": 0.75}}], "clean_fault_r2SCAN": {"energy_mJ_per_m2": 77.8, "expansion_along_the_normal_ang": 0.042, "volume_for_each_site_ang3": 22.9}, "perfect_crystal_r2SCAN": {"space_group": "Fd-3m (227)", "unstrained_cell_to_which_the_indices_refer": {"a_ang": 5.677, "b_ang": 5.677, "c_ang": 5.677, "alpha": 90.0, "beta": 90.0, "gamma": 90.0}, "bulk_modulus_at_fixed_shape_and_sites_GPa": 72, "unstrained_gap_eV": 0.36}, "structures_r2SCAN": {"about": "The atoms are those nearest the guest, in Å from it, with z along the fault's normal.", "cell_ang": [[12.042, -6.952, 0.0], [0.0, 13.905, 0.0], [0.0, 0.0, 26.262]], "at_a_height_of_-1.64_ang": ["Co 0.000 0.000 0.000", "Ge 0.626 -0.360 2.198", "Ge 0.621 -0.363 -2.203", "Ge -1.523 -1.524 1.245", "Ge 0.559 2.082 1.248", "Ge 0.559 2.079 -1.262", "Ge -1.521 -1.525 -1.265", "Ge 2.595 -1.498 1.242", "Ge 2.594 -1.499 -1.258", "Ge -3.483 -0.311 2.078", "Ge -1.473 3.171 2.079", "Ge -1.473 3.170 -2.087", "Ge -3.483 -0.311 -2.088", "Ge -3.457 1.996 1.231", "Ge -3.459 1.996 -1.244"], "at_the_reference": ["Co 0.000 0.000 0.000", "Ge 0.000 -0.001 2.519", "Ge -2.056 1.188 -0.846", "Ge 2.057 1.187 -0.846", "Ge 0.001 -2.376 -0.846", "Ge 2.021 1.166 1.646", "Ge -2.023 1.167 1.646", "Ge 0.000 -2.336 1.646", "Ge -2.021 -1.167 -1.660", "Ge 0.000 2.333 -1.661", "Ge 2.021 -1.168 -1.661"]}, "run_times": ["r²SCAN relaxation of the perfect crystal, in the DFT code (2 atoms): 8 s on 8 vCPUs (AMD EPYC).", "r²SCAN relaxation of a fault, with single points of it and of the perfect crystal, in the DFT code (16 atoms): 52 s on 16 vCPUs (AMD EPYC).", "a search of a guest's sites and forms on the learned potential PET-MAD (192 atoms): 109 s on 16 vCPUs (Intel Xeon).", "r²SCAN runs of the wide cell without a guest, in the DFT code, 2 runs (192 atoms): 105 to 121 s each on 16 vCPUs (AMD EPYC, Intel Xeon).", "r²SCAN relaxation and single point of a guest at one site, in the DFT code, 14 runs (193 atoms): 948 to 5,685 s each on 16 vCPUs (AMD EPYC, AMD EPYC 9755, Intel Xeon).", "HSE06 single points on r²SCAN's structures, in the DFT code (193 atoms): 128 s on one H100.", "PBEsol search for the perfect crystal's volume, in the DFT code (2 atoms): 3 s on 8 vCPUs (AMD EPYC).", "PBEsol single points on r²SCAN's structures, in the DFT code, 2 runs (193 atoms): 454 to 1,631 s each on 16 vCPUs (Intel Xeon, Intel Xeon 6975P-C)."]}